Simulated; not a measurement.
{"formula": "Mg6Pt2Ga", "space_group": "Immm", "property": "Bader charges", "method": {"name": "r²SCAN, with Bader's analysis of the density", "program": "our DFT code", "known_error": "In our tests on over 100 crystals, our DFT code's and VASP's mean charges of an element differed by 0.01 e in the median, and by about 0.3 e at most, in perchlorates, where our DFT code's match a calculation with all the electrons."}, "notes": ["Sites are numbered by element in the order of the structure's list, and are given only where an element's atoms differ by 0.05 e or more.", "A Bader charge is not an oxidation state: in a salt it's usually smaller, and in an alloy it also counts how the atoms share the space.", "Our own script averages the atoms' charges, and gives any maximum of the density on a bond between two like atoms of a non-metal or metalloid to those atoms.", "Electrons between the atoms, as in an electride, count as an atom's unless the density has a maximum there.", "The values leave out spin–orbit coupling."], "values": {"mean_charges_e": {"Mg": 1.45, "Pt": -3.32, "Ga": -2.04}, "charges_of_unlike_sites_e": {"Mg1": 1.44, "Mg2": 1.4, "Mg3": 1.51, "Ga1": -0.58, "Ga2": -3.51}, "mean_basin_volumes_Å3": {"Mg": 8.1, "Pt": 43.5, "Ga": 41.1}}, "structure": {"cell": {"a": 8.222, "b": 8.569, "c": 10.043}, "sites": [["Mg", "8l", 0, 0.1857, 0.1528], ["Mg", "8m", 0.3014, 0, 0.2504], ["Mg", "8n", 0.3108, 0.3009, 0], ["Pt", "4e", 0.1992, 0, 0], ["Pt", "4i", 0, 0, 0.3603], ["Ga", "2b", 0, 0.5, 0.5], ["Ga", "2d", 0.5, 0, 0.5]], "relaxed_in": "r²SCAN", "starting_structure": "a guess, made by putting other elements into a known structure and scaling its cell"}, "ground_state": {"method": "r²SCAN", "program": "our DFT code", "energy_above_hull_meV_per_atom": 80, "magnetic_order": "none"}, "run_times": {"this_property": ["Our DFT code, r²SCAN single point with Bader charges (18 atoms, 288 k-points): 21 s on 16 vCPUs (AMD EPYC)."]}}